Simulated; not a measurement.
{"property": "cleavage", "host": "LiTaO3", "host_structure": "LiNbO3-type", "plane": "(0 1 -1 2)", "series": ["The cleavage of LiNbO3-type LiTaO3", "The cleavage of LiNbO3-type crystals on (0 1 -1 2)"], "definition": "The work of separation is the energy to part the crystal at a cut, per unit area, and so is the sum of the two new faces' energies. The rigid one moves the two sides apart with no atom relaxed, and the traction is its slope with the opening. The cut is the one with the lowest relaxed work that was found in the plane's own cell, and the lowest work also counts any wider cell that was searched. Griffith's toughness is the stress intensity at which a sharp mode-I crack on this plane releases the lowest work, by anisotropic elasticity in plane strain. It is given as a range over the directions of the crack's front. It leaves out lattice trapping and plastic flow, so a ductile metal's real toughness is far higher. The z axis is the plane's normal, so a slab's upper face is (0 1 -1 2).", "method": "r²SCAN in VASP 6.6.1 (a patched build), on 50 atoms that are 18.7 Å thick, in a cell of 5.14 × 5.47 Å, with about 12.5 Å of vacuum once they're apart. The learned potential PET-MAD ranked 21 cuts of the plane's own cell, and searched the lowest for other forms, in 210 relaxations from shakes and bursts of heat. It searched 3 doubled cells likewise, for reconstructions and stepped cuts, in 1221 more. r²SCAN then relaxed the starts that are listed, and every value and structure here is DFT's. No atom was added or removed, and a reconstruction of a longer period would be missed. Forms in which N or O pairs as in a molecule were left out, where there was any other. Proposed forms in which a layer peels off were left out, since in a metastable crystal they begin another phase. So were clean faces on which the search's heat or hard shakes had put an atom on another element's site, or sunk one metal below another, which takes diffusion. The slab's middle, with 14 of its atoms, was held as in the crystal. The rest was relaxed on 8 k-points, and the energy is on 18 k-points, with Gaussian smearing of 0.07 eV and, where its faces differ, a dipole correction. A relaxation had that only if the slab has a gap and its two vacuum levels differ by over 1 eV. The closed cell has the same points in the plane, and its cut was opened by lengthening its third vector. All values are from plane waves to 600 eV and the PAW datasets Li_sv_GW, Ta_sv_GW and O_GW_new. Stresses were corrected for the basis's Pulay stress. Moments, parallel on each face, were tried on the atoms that lose bonds, in the rigid cut and in any low slab with a gap under 0.6 eV. A magnetic state is given if it's over 4 meV lower, so where moments are just setting in, a traction can be too high by a few per cent of the peak. PBEsol and r²SCAN+rVV10 repeated the key energies, and the traction at r²SCAN's peak, as single points on its structures, strained to their own lattices, but for r²SCAN+rVV10, which is on r²SCAN's. HSE06 repeated the relaxed work on the unstrained structures and 8 k-points, with r²SCAN's change to the finer mesh added. The other functionals had the starting moments of r²SCAN's magnetic states, and tried no others. Bader's charges are from critic2. Neighbours are listed out to 2.34 Å, or to 1.22 times the nearest one's distance if that is more, and gaps are those on the k-mesh. There is no spin–orbit coupling, zero-point motion or temperature.", "known_errors": "On the cases calculated so far, the main method missed its check against published measurements, most of them taken from abstracts or at second hand: Griffith's toughness was off by 31% (0.18 MPa√m) at the median of 37 measured planes of brittle crystals, and too low in 25, and the order was right in 92% of the pairs whose measurements differ by over 30%. The plane of lowest toughness was one that is seen to cleave most readily in 36 of 47 crystals. In a sample of planes, a finer k-mesh or a thicker slab moved the work by under 1%, but by 3% where a face reconstructs deeply. Single points in a second code, our DFT code, on the same structures gave most works within 2%, and all within about 4%. With dispersion a slab still attracts its images: twice the vacuum raised such functionals' works by up to 0.013 J/m², which is 3% of a layered crystal's. A harder search of the wider cells was then added wherever a wider form competes, except in metallic elements, but such a plane may have a still lower one. The traction is that of the cut of the lowest rigid work, and on the learned potential another cut's peak is over 10% lower in 4% of planes.", "doubts": ["Some of these results are doubtful; see the notes after them."], "rigid_work_of_separation_J_per_m2": {"r2SCAN": 3.66, "PBEsol": 3.41, "r2SCAN+rVV10": 4.03}, "relaxed_work_of_separation_J_per_m2": {"r2SCAN": 2.27, "PBEsol": 2.08, "r2SCAN+rVV10": 2.69, "HSE06": 2.02}, "agreement_on_the_lowest_work": "The methods span 0.67 J/m², or 30% of their mean size.", "peak_traction_GPa": {"r2SCAN": 25.2, "PBEsol": 24.1, "r2SCAN+rVV10": 26.5}, "agreement_on_the_traction": "The methods span 2.4 GPa, or 9% of their mean size.", "opening_at_the_peak_r2SCAN_ang": 0.45, "Griffith_toughness_r2SCAN_MPa_sqrt_m": [0.75, 0.75], "stiffness_along_the_normal_r2SCAN_GPa": 282, "cut": {"bonds_broken_in_the_cell": "2 Li–O of 2.03 Å, 2 Ta–O of 2.07 Å, 4 Li–O of 2.28 Å", "outermost_atoms": "2 Li on the upper face and 2 O on the lower", "gap_between_its_atomic_planes_ang": 1.03, "bonds_broken_per_nm2": 28.5, "rigid_work_per_broken_bond_r2SCAN_eV": 0.8}, "perfect_crystal_r2SCAN": {"space_group": "R3c (161)", "conventional_cell_to_which_the_indices_refer": {"a_ang": 5.136, "c_ang": 13.798, "gamma": 120.0}, "gap_eV": 4.34, "atoms": [{"element": "O", "neighbours_ang": "1 Ta at 1.915, 1 Li at 2.034, 1 Ta at 2.068, 1 Li at 2.276", "bader_charge_e": -1.29}, {"element": "Ta", "neighbours_ang": "3 O at 1.915, 3 O at 2.068", "bader_charge_e": 2.98}, {"element": "Li", "neighbours_ang": "3 O at 2.034, 3 O at 2.276", "bader_charge_e": 0.9}]}, "rigid_opening_r2SCAN": {"columns": ["opening_ang", "energy_J_per_m2", "traction_GPa", "gap_eV", "largest_moment_muB"], "rows": ["0 | 0.0 | 0.06 | 4.34 | –", "0.15 | 0.135 | 16.1 | 4.07 | –", "0.3 | 0.435 | 23.1 | 3.66 | –", "0.45 | 0.802 | 25.2 | 3.26 | –", "0.6 | 1.176 | 24.6 | 2.9 | –", "0.8 | 1.641 | 21.5 | 2.47 | –", "1.05 | 2.128 | 17.3 | 2.02 | –", "1.4 | 2.635 | 11.9 | 1.47 | –", "1.9 | 3.081 | 6.61 | 0.81 | –", "2.6 | 3.391 | 3.02 | 0.19 | –", "3.6 | 3.55 | 0.76 | 0.08 | –", "apart | 3.656 | – | 0.0 | 0.1"]}, "starts_on_the_coarser_mesh_r2SCAN": [{"start": "the rigid cut", "cut": {"bonds_broken_in_the_cell": "2 Ta–O of 1.92 Å, 2 Li–O of 2.03 Å, 2 Ta–O of 2.07 Å, 4 Li–O of 2.28 Å", "outermost_atoms": "1 O on both faces", "shape": "the sides interlock by 1.34 Å"}, "work_J_per_m2": 2.38, "ended": "with atoms on other sites"}, {"start": "the rigid cut", "work_J_per_m2": 2.27, "ended": "as the one given"}, {"start": "another start's end, with its atoms renumbered", "work_J_per_m2": 2.38}, {"start": "the rigid cut", "cut": {"bonds_broken_in_the_cell": "1 Ta–O of 1.92 Å, 2 Li–O of 2.03 Å, 3 Ta–O of 2.07 Å, 4 Li–O of 2.28 Å", "outermost_atoms": "1 Li on the upper face and 1 O on the lower", "shape": "the sides interlock by 1.78 Å"}, "work_J_per_m2": 2.89}, {"start": "the potential's lowest", "work_J_per_m2": 2.27}, {"start": "a shake of the best", "work_J_per_m2": 2.27}], "relaxed_slab_r2SCAN": {"slab_gap_eV": 1.94, "ionisation_energy_of_the_highest_filled_level_which_may_be_a_surface_state_eV": {"upper_face": 6.0, "lower_face": 5.11}, "outermost_atoms_of_the_upper_face": [{"element": "Li", "depth_ang": 0.0, "moved_outwards_ang": -0.08, "moved_sideways_ang": 0.4, "neighbours_ang": "1 O at 1.864, 1 O at 1.915, 1 O at 2.018", "bader_charge_e": 0.91}, {"element": "O", "depth_ang": 0.16, "moved_outwards_ang": 0.08, "moved_sideways_ang": 0.04, "neighbours_ang": "1 Ta at 1.836, 1 Li at 1.864, 1 Li at 1.915", "bader_charge_e": -1.28}, {"element": "O", "depth_ang": 1.61, "moved_outwards_ang": 0.09, "moved_sideways_ang": 0.04, "neighbours_ang": "1 Ta at 1.924, 1 Li at 2.018, 1 Ta at 2.064, 1 Li at 2.239", "bader_charge_e": -1.32}, {"element": "Ta", "depth_ang": 1.89, "moved_outwards_ang": 0.15, "moved_sideways_ang": 0.05, "neighbours_ang": "1 O at 1.836, 2 O at 1.925, 1 O at 2.064, 1 O at 2.096, 1 O at 2.184", "bader_charge_e": 2.93}], "outermost_atoms_of_the_lower_face": [{"element": "O", "depth_ang": 0.0, "moved_outwards_ang": 0.22, "moved_sideways_ang": 0.19, "neighbours_ang": "1 Ta at 1.921, 1 Ta at 1.970", "bader_charge_e": -1.2}, {"element": "Ta", "depth_ang": 0.73, "moved_outwards_ang": 0.07, "moved_sideways_ang": 0.13, "neighbours_ang": "1 O at 1.837, 1 O at 1.921, 1 O at 1.956, 1 O at 1.970, 1 O at 2.012", "bader_charge_e": 2.9}, {"element": "O", "depth_ang": 0.85, "moved_outwards_ang": 0.3, "moved_sideways_ang": 0.26, "neighbours_ang": "1 Ta at 1.956, 1 Ta at 2.012, 1 Li at 2.290", "bader_charge_e": -1.27}, {"element": "O", "depth_ang": 2.48, "moved_outwards_ang": 0.13, "moved_sideways_ang": 0.06, "neighbours_ang": "1 Ta at 1.837, 1 Li at 2.065, 1 Ta at 2.181", "bader_charge_e": -1.25}], "structure": {"cell_ang": [[5.136, 0.0, 0.0], [0.0, 5.472, 0.0], [0.0, 0.0, 30.2]], "atoms_ang": ["O -1.417 4.413 6.032", "O -1.150 7.149 6.032", "Ta 2.689 -2.505 6.765", "Ta -0.121 5.703 6.765", "O 1.109 4.115 6.882", "O 1.459 6.851 6.882", "O 3.264 2.967 8.510", "O -0.696 5.703 8.510", "Li 2.475 0.775 8.843", "Li 0.093 8.983 8.843", "O 1.044 2.046 9.844", "O 1.524 4.782 9.844", "Ta 5.155 -4.920 10.545", "Ta 2.548 3.288 10.545", "O 3.513 1.513 10.815", "O 4.191 4.249 10.815", "O 5.802 0.565 12.284", "O 1.901 3.301 12.284", "Li 5.136 -1.580 12.699", "Li 2.568 6.628 12.699", "O 3.571 -0.285 13.726", "O 4.132 2.451 13.726", "Ta 7.704 -7.278 14.318", "Ta 5.136 0.930 14.318", "O 6.058 -0.888 14.661", "O 6.781 1.848 14.661", "O 8.346 -1.830 16.122", "O 4.493 0.906 16.122", "Li 7.704 -3.990 16.437", "Li 5.136 4.218 16.437", "O 6.139 -2.695 17.464", "O 6.700 0.041 17.464", "Ta 10.305 -9.694 18.161", "Ta 7.670 -1.486 18.161", "O 8.646 -3.270 18.411", "O 9.329 -0.534 18.411", "O 10.945 -4.216 19.903", "O 7.030 -1.479 19.903", "Li 10.227 -6.356 20.313", "Li 7.748 1.852 20.313", "O 8.726 -5.088 21.267", "O 9.249 -2.352 21.267", "Ta 12.845 -12.048 21.945", "Ta 10.266 -3.839 21.945", "O 11.168 -5.674 22.226", "O 11.943 -2.938 22.226", "O 13.444 -6.672 23.677", "O 9.667 -3.936 23.677", "Li 13.152 -8.557 23.836", "Li 9.959 -0.349 23.836"]}}, "notes_on_the_results": {"doubts": ["The clean slab's relaxation reaches its held middle, whose bonds changed by up to 5.2% and whose forces reach 3.3 eV/Å. So a thicker slab may give a lower work.", "The cut's two faces differ, and charge or a field can pass between them through so thin a slab. The work may then depend on its thickness. The rigid cut has no gap, as is usual for a polar cut, whose work may be much lower with a stepped cut in a larger cell than was searched."]}, "run_times": ["r²SCAN relaxation of the crystal, in VASP (10 atoms): 512 s on 32 vCPUs (AMD EPYC).", "a search of cuts and their faces on the learned potential PET-MAD (50 atoms): 893 s on 16 vCPUs (AMD EPYC).", "r²SCAN relaxation of a slab, in VASP, 6 runs (50 atoms): 3,208 to 30,173 s each on 32 vCPUs (AMD EPYC, Intel Xeon).", "r²SCAN relaxation of a slab, from a shake, in VASP (50 atoms): 13,940 s on 32 vCPUs (AMD EPYC).", "r²SCAN single point of a slab, in VASP, 7 runs (50 atoms): 818 to 8,623 s each on 32 vCPUs (AMD EPYC, Intel Xeon).", "r²SCAN single point of the closed cell, in VASP, 2 runs (50 atoms): 230 to 396 s each on 32 vCPUs (AMD EPYC).", "r²SCAN single point of a partly opened cut, in VASP, 10 runs (50 atoms): 300 to 3,598 s each on 32 vCPUs (AMD EPYC, Intel Xeon).", "PBEsol relaxation of the crystal, in VASP (10 atoms): 180 s on 32 vCPUs (AMD EPYC).", "PBEsol single point of the closed cell, in VASP (50 atoms): 272 s on 32 vCPUs (Intel Xeon).", "PBEsol single point of a slab, in VASP, 2 runs (50 atoms): 487 to 5,596 s each on 32 vCPUs (AMD EPYC).", "PBEsol single point of a partly opened cut, in VASP (50 atoms): 313 s on 32 vCPUs (AMD EPYC).", "r²SCAN+rVV10 single point of the closed cell, in VASP (50 atoms): 312 s on 32 vCPUs (AMD EPYC).", "r²SCAN+rVV10 single point of a slab, in VASP, 2 runs (50 atoms): 10,233 to 17,713 s each on 32 vCPUs (AMD EPYC, Intel Xeon).", "r²SCAN+rVV10 single point of a partly opened cut, in VASP (50 atoms): 484 s on 32 vCPUs (AMD EPYC).", "HSE06 single point of the closed cell, in VASP (50 atoms): 7,100 s on 32 vCPUs (AMD EPYC).", "HSE06 single point of a slab, in VASP (50 atoms): 11,643 s on 32 vCPUs (AMD EPYC).", "a search of faces in a wider cell on the learned potential PET-MAD, 3 runs (100 atoms): 4,035 to 4,708 s each on 16 vCPUs (AMD EPYC, Intel Xeon).", "r²SCAN phonons and stiffness of the unstrained crystal, in VASP (20 atoms): 1,441 s on 32 vCPUs (AMD EPYC)."]}